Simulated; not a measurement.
{"material": "amorphous Si₅₇Mg₃₂Sc₁₁ oxide", "family": "silicate, aluminate and oxynitride glasses", "design": {"Al": 0, "Mg": 32, "Sr": 0, "La": 0, "Y": 0, "Sc": 11, "Ta": 0, "Ti": 0, "nitrogen": 0}, "nominal_atomic_percent": {"Si": 21.71, "Mg": 12.19, "Sc": 4.19, "O": 61.91}, "method": "One small cell of this glass, which a learned potential quenched from the melt. r²SCAN in the DFT code relaxed the atoms without spin, in a cell whose volume the potential had set, and HSE06 was run on the result. A gap lies between a cell's highest filled and lowest empty levels at Γ, so tail and defect states count. The formation energy is from the elements' crystals and O₂ and N₂ molecules, with no correction. The quench is many orders of magnitude faster than any real melt's, and the glass has no hydrogen or pores, so a deposited film may be denser or lighter. This composition may crystallise or unmix when it is really melted.", "check_against_measurements": "None of these values has been checked against measurements.", "atoms_in_the_cell": {"Mg": 10, "O": 49, "Sc": 2, "Si": 18}, "shows_crystalline_order": false, "formation_energy_ev_per_atom": -2.981, "r2scan_gap_ev": 4.849, "hse06_gap_ev": 5.943, "relaxation": {"converged": true, "steps": 7, "energy_change_ev": -0.073, "largest_force_left_ev_per_angstrom": 0.043}, "structure_from_the_learned_potential": {"cubic_cell_side_angstrom": 10.15, "positions_angstrom": {"Mg": [[5.958, 5.219, 3.645], [6.538, 5.459, 6.767], [9.804, 0.992, 9.306], [9.226, 4.809, 8.362], [7.413, 8.012, 8.846], [2.869, 9.17, 0.831], [9.413, 4.091, 1.576], [4.674, 2.572, 6.95], [4.601, 8.054, 9.017], [2.087, 5.055, 9.925]], "O": [[0.98, 8.221, 7.554], [6.227, 6.448, 5.209], [7.919, 4.178, 6.955], [3.632, 6.087, 9.29], [6.904, 9.57, 1.823], [6.102, 9.438, 8.682], [4.674, 8.425, 0.854], [5.114, 4.36, 7.644], [0.44, 3.856, 5.975], [4.312, 1.361, 5.271], [5.782, 4.879, 0.06], [3.114, 9.443, 6.478], [5.418, 9.074, 5.099], [7.284, 5.058, 2.247], [4.041, 4.623, 3.834], [2.551, 3.229, 0.297], [2.137, 0.775, 0.726], [2.944, 7.0, 4.3], [9.448, 7.322, 2.444], [2.684, 2.903, 7.348], [9.14, 3.704, 3.708], [0.17, 2.413, 1.071], [7.77, 1.746, 2.695], [0.823, 5.5, 1.251], [6.361, 3.364, 4.265], [7.013, 7.185, 0.623], [8.275, 2.002, 5.456], [3.035, 9.536, 3.922], [6.913, 1.344, 0.081], [9.231, 2.373, 8.124], [0.577, 7.737, 10.137], [3.005, 9.078, 9.026], [1.319, 0.616, 8.121], [8.941, 6.85, 8.255], [1.354, 4.969, 3.836], [1.062, 4.816, 8.282], [0.584, 8.355, 4.417], [6.756, 1.717, 7.529], [4.632, 1.472, 8.676], [5.204, 1.49, 2.155], [2.404, 2.39, 2.854], [8.445, 4.888, 0.005], [5.887, 7.48, 3.011], [1.82, 7.97, 2.138], [2.677, 5.165, 6.092], [9.046, 9.312, 8.99], [7.98, 8.281, 4.485], [9.386, 6.077, 4.847], [5.929, 6.693, 8.272]], "Sc": [[4.266, 2.529, 3.536], [2.736, 1.748, 9.066]], "Si": [[1.763, 2.24, 1.397], [1.735, 4.155, 6.977], [2.093, 9.386, 7.748], [6.143, 0.889, 8.834], [0.569, 7.059, 1.45], [2.795, 5.397, 4.494], [9.359, 7.523, 4.078], [2.075, 8.236, 3.769], [6.079, 8.208, 1.567], [5.018, 5.405, 8.863], [7.141, 5.48, 0.724], [6.665, 1.038, 1.696], [6.383, 7.891, 4.536], [9.978, 8.01, 8.689], [4.008, 9.912, 5.21], [7.813, 2.685, 4.047], [10.132, 4.638, 4.639], [8.104, 2.556, 7.011]]}}, "structure_relaxed_by_dft": {"cubic_cell_side_angstrom": 10.15, "positions_angstrom": {"Mg": [[5.943, 5.207, 3.641], [6.551, 5.481, 6.771], [9.815, 0.996, 9.297], [9.239, 4.796, 8.365], [7.427, 8.033, 8.845], [2.852, 9.154, 0.822], [9.415, 4.092, 1.572], [4.69, 2.58, 6.99], [4.621, 8.075, 8.998], [2.114, 5.033, 9.925]], "O": [[0.995, 8.202, 7.566], [6.206, 6.45, 5.196], [7.92, 4.189, 6.951], [3.633, 6.089, 9.272], [6.895, 9.584, 1.815], [6.124, 9.469, 8.704], [4.666, 8.409, 0.848], [5.136, 4.378, 7.635], [0.426, 3.871, 5.991], [4.303, 1.353, 5.254], [5.786, 4.9, 0.056], [3.119, 9.439, 6.481], [5.417, 9.071, 5.098], [7.275, 5.072, 2.254], [4.022, 4.611, 3.806], [2.516, 3.189, 0.282], [2.087, 0.755, 0.714], [2.961, 6.984, 4.301], [9.458, 7.298, 2.448], [2.687, 2.899, 7.366], [9.126, 3.709, 3.712], [0.143, 2.408, 1.08], [7.77, 1.747, 2.713], [0.833, 5.494, 1.232], [6.349, 3.357, 4.266], [7.018, 7.198, 0.612], [8.273, 2.005, 5.471], [3.031, 9.521, 3.913], [6.932, 1.379, 0.1], [9.232, 2.399, 8.144], [0.587, 7.745, 10.134], [3.037, 9.119, 9.015], [1.318, 0.609, 8.121], [8.94, 6.855, 8.25], [1.336, 4.975, 3.84], [1.07, 4.807, 8.293], [0.594, 8.315, 4.432], [6.756, 1.754, 7.543], [4.659, 1.5, 8.725], [5.197, 1.486, 2.153], [2.389, 2.374, 2.843], [8.459, 4.9, 0.013], [5.889, 7.491, 2.995], [1.823, 7.959, 2.143], [2.678, 5.131, 6.081], [9.058, 9.316, 8.98], [7.98, 8.283, 4.478], [9.358, 6.069, 4.844], [5.938, 6.712, 8.267]], "Sc": [[4.237, 2.513, 3.51], [2.759, 1.708, 9.074]], "Si": [[1.729, 2.214, 1.39], [1.733, 4.144, 6.988], [2.084, 9.386, 7.747], [6.166, 0.921, 8.856], [0.569, 7.05, 1.441], [2.783, 5.381, 4.489], [9.355, 7.509, 4.074], [2.079, 8.215, 3.77], [6.081, 8.215, 1.548], [5.029, 5.423, 8.856], [7.147, 5.485, 0.729], [6.668, 1.053, 1.703], [6.376, 7.888, 4.515], [9.975, 8.009, 8.682], [4.001, 9.909, 5.206], [7.806, 2.683, 4.063], [10.118, 4.632, 4.647], [8.117, 2.573, 7.022]]}}, "run_times": ["a learned potential's quench at 7 K/ps in LAMMPS, 4 melts to a run, 4 runs (399 atoms): 4,767 to 5,660 s each on 4 vCPUs (AMD EPYC).", "a learned potential's quench of 6 small cells in LAMMPS (81 atoms): 290 s on 4 vCPUs (AMD EPYC).", "r²SCAN relaxation, 6 runs (79 to 81 atoms): 33 to 104 s each on 16 vCPUs (Intel Xeon).", "r²SCAN single point, 6 runs (79 to 81 atoms): 7 to 14 s each on 16 vCPUs (Intel Xeon).", "HSE06 single point, 6 runs (79 to 81 atoms): 16 to 38 s each on 16 vCPUs (Intel Xeon)."]}